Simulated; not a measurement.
{"material": "R-3m MoB₂(10-14) on P-3m1 SrZn₂As₂(10-11)", "family": "metals on semiconductors and insulators", "design": {"substrate": "SrZn2As2", "film": "MoB2", "fit": 1}, "method": "One abrupt interface between two stoichiometric slabs in vacuum, at 0 K, with the film strained to the substrate. Each crystal was relaxed beforehand in r²SCAN+rVV10 in VASP. The learned potential PET-MAD ranked its faces and endings, and with D3 chose the arrangement, and but for a ferromagnet set the film's thinning and inner displacements and each slab's far face, which DFT holds as they are. r²SCAN+rVV10 in our DFT code (PAW, 480 eV, dipole correction) relaxed up to 6 Å on each side of the interface, and the same atoms of each slab alone, for up to three pairs of endings. The values are those of the pair with the highest work of separation less what its two cuts cost in the potential. Band edges are those of the unstrained bulk crystals in HSE06, plus any spin–orbit shift from r²SCAN in VASP, lined up by the atoms' potentials in each slab's middle, and followed to the interface along any field there.", "check_against_measurements": {"summary": "The barriers were compared with published measurements on 249 pairs, whatever face was measured and with a pair's two barriers related by its measured gap, and were 0.45 eV off for electrons and 0.53 for holes (root mean square), with the largest misses on wide gaps. Their differences between two substrates under one metal beat predicting none, though for electrons only narrowly without the gaps of over 5 eV, but those between two metals on one substrate didn't: they were 0.44 eV off against 0.38, though 70% of those measured at 0.2 eV or more had the right sign. The works were compared with those of 62 pairs, mostly from liquid drops on ceramics or glass and then raised by 28% (the median by which the solid metals' calculated surface energies exceed their liquids' measured surface tensions), and were 0.76 J/m² too high on average, most of all on nitrides, SiC and diamond, and their differences were worse than predicting none (1.04 against 0.54 J/m²). The dipole is unchecked. Where two metals' barriers were calculated to differ by 0.65 eV or more, the measured difference was typically a third of that, so a ranking of metals is the calculation's, and may not hold in real contacts. The 25 electron barriers that were calculated at 0.6 eV or less, with 1.5 eV or more for holes, were 0.5 eV too low on average. About a fifth of the library was added after this comparison: most of its magnets, ordered alloys and semimetals, every crystal of over 24 atoms, and those with Pr, Nd or a noble gas. Eleven electron barriers with those metals, seven of them Cr's, were then 0.77 eV off, or 0.43 without Cr on BN, which was 2.2 eV too low. Three more were stopped unfinished.", "properties": {"electron barrier": {"bar": "missed, with an error in a change of substrate of 0.63 eV, against a bar of 0.40 and 1.31 for predicting no change", "least_change_taken_as_resolved": "0.65 eV"}, "hole barrier": {"bar": "missed, with an error in a change of substrate of 0.80 eV, against a bar of 0.40 and 1.71 for predicting no change", "least_change_taken_as_resolved": "0.8 eV"}}, "failed": {"a barrier's change between two metals on one substrate": "an error of 0.44 eV, against a bar of 0.40 and 0.38 for predicting no change", "work of separation": "an error in a change of 1.04 J/m², against a bar of 0.45 and 0.54 for predicting no change"}}, "known_limit": "Against measurements of liquid metals on crystals with a gap, this method's works of separation did worse than predicting no change. They are those of ideal, clean faces, and can be many times the measured ones, above all on diamond, SiC and nitrides.", "warnings": ["Nothing tests whether the two crystals would react, or whether this interface could be grown. Other faces, endings or oxygen contents can give very different values."], "substrate": {"formula": "SrZn2As2", "space_group": "P-3m1", "lattice_lengths_A": [4.202, 4.202, 7.247], "face": "(10-11)", "cells_in_the_ending": 1, "outer_planes_before_relaxing": "Zn, SrAs at 0.9 Å, As at 1.2 Å, Zn at 1.9 Å", "hse06_gap_eV": 1.09, "spin_orbit_coupling_included": true, "bare_ionisation_energy_eV": 3.83, "bare_electron_affinity_eV": 2.75}, "film": {"formula": "MoB2", "space_group": "R-3m", "lattice_lengths_A": [3.009, 3.009, 20.905], "face": "(10-14)", "cells_in_the_ending": 1, "outer_planes_before_relaxing": "MoB₂, MoB₂ at 1.0 Å, MoB₂ at 2.4 Å", "bare_work_function_eV": 4.62}, "fit": "4 cells of MoB₂(10-14) on 3 of SrZn₂As₂(10-11), with [04-4-1] along [1-10-1], in 102.2 Å² and 225 atoms; the film is strained by +4.7% and +4.1% in the plane and −1.6% along its normal", "values": {"electron_barrier_eV": 0.63, "hole_barrier_eV": 0.46, "work_of_separation_J_per_m2": 1.44, "shortest_distance_across_A": 2.14, "interface_dipole_eV": 1.24}, "standard_errors": {}, "definitions": {"electron_barrier_eV": "The substrate's conduction edge less the Fermi level.", "hole_barrier_eV": "The Fermi level less the substrate's valence edge.", "work_of_separation_J_per_m2": "The energy to part the interface into two relaxed slabs, with the film still strained.", "shortest_distance_across_A": "The shortest distance between an atom of the substrate and one of the film.", "interface_dipole_eV": "How far joining raises the film's levels against the substrate's, from where a common vacuum level puts them."}, "search": ["the learned potential PET-MAD, with D3's dispersion, relaxed 32 placings, and has a work of separation of 1.47 J/m² for this one", "SrZn₂As₂ ends, before relaxing and in one cell of its face, in Zn, SrAs at 0.9 Å, As at 1.2 Å, Zn at 1.9 Å", "MoB₂ ends, before relaxing and in one cell of its face, in MoB₂, MoB₂ at 1.0 Å, MoB₂ at 2.4 Å"], "other_endings": [], "bonding": "shortest distance across 2.14 Å (B–Zn, the film's atom first); contacts within 1.17 times their covalent radii and 0.7 Å of both atoms' shortest: B–Zn 2.9 per nm² at 2.14–2.30 Å, B–Sr 6.8 per nm² at 2.65–3.25 Å, Mo–As 4.9 per nm² at 2.74–3.04 Å, Mo–Zn 2.0 per nm² at 2.85 Å, Mo–Sr 1.0 per nm² at 3.47 Å", "structure": {"cell_A": [[-6.303, -8.109, 0.0], [6.303, -8.109, 0.0], [0.0, 0.0, 46.08]], "symbols": "Zn As Sr As Zn Zn As Sr As Zn Zn As Sr As Zn Zn As Sr As Zn Zn As Sr As Zn Zn As Sr As Zn Zn As Sr As Zn Zn As Sr As Zn Zn As Sr As Zn Zn As Sr As Zn Zn As Sr As Zn Zn As Sr As Zn Zn As Sr As Zn Zn As Sr As Zn Zn As Sr As Zn Zn As Sr As Zn Zn As Sr As Zn Zn As Sr As Zn Zn As Sr As Zn Zn As Sr As Zn Zn As Sr As Zn B Mo B B Mo B B Mo B B Mo B B Mo B B Mo B B Mo B B Mo B B Mo B B Mo B B Mo B B Mo B B Mo B B Mo B B Mo B B Mo B B Mo B B Mo B B Mo B B Mo B B Mo B B Mo B B Mo B B Mo B B Mo B B Mo B B Mo B B Mo B B Mo B B Mo B B Mo B B Mo B B Mo B B Mo B B Mo B B Mo B B Mo B B Mo B B Mo B B Mo B", "substrate_atoms": 105, "positions_from_the_learned_potential_A": [[-2.1, -5.23, 6.93], [-0.0, -4.0, 7.08], [4.19, -9.84, 7.27], [-2.11, -7.57, 7.46], [-0.01, -6.46, 8.39], [0.0, -3.59, 9.6], [4.2, -10.48, 10.34], [-0.01, -0.07, 10.57], [-0.0, -5.88, 10.81], [-2.1, -4.67, 11.52], [4.2, -10.02, 12.85], [0.0, -0.73, 13.61], [0.0, -6.53, 13.81], [-2.1, -4.23, 14.01], [0.0, -3.04, 14.77], [-0.0, -0.28, 16.1], [0.0, -7.2, 16.86], [-2.1, -4.9, 17.06], [-0.0, -2.6, 17.26], [4.2, -9.52, 18.03], [-0.0, -6.76, 19.36], [-2.1, -5.57, 20.12], [0.0, -3.27, 20.32], [4.2, -9.07, 20.52], [-2.1, -7.88, 21.28], [-2.1, -5.13, 22.61], [-0.0, -3.96, 23.33], [4.2, -9.72, 23.56], [-2.08, -7.45, 23.76], [-0.0, -6.26, 24.46], [0.0, -3.39, 25.75], [4.28, -10.33, 26.55], [-2.06, -8.03, 26.87], [0.0, -5.75, 27.04], [-2.02, -4.52, 27.56], [2.1, -5.23, 6.93], [-2.11, -12.11, 7.08], [-4.21, -9.84, 7.27], [2.09, -7.57, 7.46], [4.2, -6.46, 8.39], [-2.1, -11.7, 9.6], [-4.2, -10.48, 10.34], [-2.11, -8.18, 10.57], [4.2, -5.88, 10.81], [2.1, -4.67, 11.52], [-4.2, -10.02, 12.85], [-2.1, -8.84, 13.61], [4.2, -6.53, 13.81], [2.1, -4.23, 14.01], [-2.1, -11.15, 14.77], [-2.1, -8.39, 16.1], [4.2, -7.2, 16.86], [2.1, -4.9, 17.06], [-2.1, -10.7, 17.26], [-4.2, -9.52, 18.03], [4.2, -6.76, 19.36], [2.1, -5.57, 20.12], [-2.1, -11.38, 20.32], [-4.2, -9.07, 20.52], [2.1, -7.88, 21.28], [2.1, -5.13, 22.61], [-2.1, -12.04, 23.4], [-4.21, -9.72, 23.56], [2.08, -7.45, 23.77], [4.15, -6.25, 24.5], [-2.16, -11.58, 25.92], [-4.27, -10.32, 26.55], [2.06, -8.03, 26.87], [4.11, -5.78, 27.02], [2.01, -4.51, 27.55], [-0.0, -13.34, 6.93], [2.1, -12.11, 7.08], [-0.01, -9.84, 7.27], [-0.01, -15.68, 7.46], [-4.21, -6.46, 8.39], [2.1, -11.7, 9.6], [-0.0, -10.48, 10.34], [2.1, -8.18, 10.57], [-4.21, -5.88, 10.81], [0.0, -12.78, 11.52], [-0.0, -10.02, 12.85], [2.1, -8.84, 13.61], [-4.2, -6.53, 13.81], [-0.0, -12.34, 14.01], [2.1, -11.15, 14.77], [2.1, -8.39, 16.1], [-4.2, -7.2, 16.86], [0.0, -13.01, 17.06], [2.1, -10.7, 17.26], [0.0, -9.52, 18.03], [-4.2, -6.76, 19.36], [0.0, -13.68, 20.12], [2.1, -11.38, 20.32], [-0.0, -9.07, 20.52], [0.0, -15.99, 21.28], [-0.0, -13.23, 22.61], [2.1, -12.03, 23.39], [-0.0, -9.75, 23.6], [-0.0, -15.51, 23.77], [-4.15, -6.25, 24.48], [2.17, -11.59, 25.91], [0.01, -10.41, 26.76], [-0.0, -16.12, 26.8], [-4.11, -5.79, 27.0], [0.01, -12.85, 27.52], [-4.73, -7.81, 39.02], [3.15, -9.58, 39.11], [1.58, -11.28, 39.15], [3.15, -11.84, 38.66], [-1.57, -5.49, 38.29], [-3.15, -7.33, 38.41], [-3.15, -8.79, 37.01], [1.58, -10.67, 36.94], [-3.15, -4.45, 36.94], [-1.57, -4.81, 36.15], [-3.15, -6.72, 36.06], [-1.57, -8.6, 35.99], [1.58, -10.01, 34.73], [3.16, -11.89, 34.67], [1.58, -13.8, 34.62], [-3.14, -6.06, 33.83], [-1.57, -7.95, 33.76], [3.16, -9.84, 33.72], [3.16, -11.24, 32.46], [1.59, -13.13, 32.41], [-3.15, -6.91, 32.28], [-1.57, -7.25, 31.48], [3.16, -9.18, 31.5], [-1.58, -2.95, 31.42], [1.58, -12.48, 30.16], [-3.17, -6.22, 30.08], [-4.72, -8.07, 29.86], [-3.13, -8.59, 29.34], [-1.63, -2.2, 29.25], [3.11, -12.05, 29.46], [4.73, -7.81, 39.02], [0.0, -9.58, 39.11], [-1.57, -11.28, 39.15], [0.0, -11.84, 38.66], [1.58, -13.6, 38.29], [0.0, -15.44, 38.41], [0.0, -0.68, 37.01], [-1.57, -10.67, 36.94], [0.0, -12.56, 36.94], [1.58, -12.92, 36.15], [0.01, -14.83, 36.06], [-4.72, -8.6, 35.99], [-1.57, -10.01, 34.73], [0.0, -11.89, 34.67], [-1.57, -13.8, 34.62], [0.0, -14.17, 33.83], [-4.72, -7.96, 33.76], [0.0, -9.84, 33.73], [0.0, -11.23, 32.49], [-1.58, -13.13, 32.41], [0.0, -15.04, 32.3], [-4.72, -7.28, 31.5], [0.01, -9.16, 31.51], [1.58, -11.04, 31.48], [-1.57, -12.48, 30.16], [0.0, -14.34, 30.15], [4.74, -8.07, 29.86], [0.01, -0.5, 29.35], [1.47, -10.33, 29.38], [0.0, -12.14, 29.56], [-1.57, -7.81, 39.02], [0.0, -1.47, 39.11], [-1.57, -3.17, 39.15], [0.0, -3.73, 38.66], [1.58, -5.49, 38.29], [0.0, -7.33, 38.41], [0.0, -8.79, 37.01], [-1.57, -2.56, 36.94], [0.0, -4.45, 36.94], [1.58, -4.81, 36.15], [0.01, -6.72, 36.06], [1.58, -8.6, 35.99], [4.73, -10.01, 34.73], [0.0, -3.78, 34.67], [-1.57, -5.69, 34.62], [0.0, -6.05, 33.82], [1.58, -7.95, 33.76], [0.0, -1.74, 33.72], [0.0, -3.14, 32.45], [-1.57, -5.02, 32.38], [0.01, -6.9, 32.28], [1.58, -7.25, 31.48], [0.01, -1.08, 31.49], [1.58, -2.95, 31.42], [-1.58, -4.35, 30.1], [0.01, -6.21, 30.04], [-1.57, -8.05, 29.85], [0.01, -8.52, 29.32], [1.64, -2.2, 29.25], [0.0, -3.92, 29.41], [1.58, -7.81, 39.02], [-3.15, -9.58, 39.11], [1.58, -3.17, 39.15], [-3.15, -11.84, 38.66], [-1.57, -13.6, 38.29], [3.16, -7.33, 38.41], [3.15, -8.79, 37.01], [1.58, -2.56, 36.94], [3.15, -4.45, 36.94], [-1.57, -12.92, 36.15], [3.16, -6.72, 36.06], [4.73, -8.6, 35.99], [-4.72, -10.01, 34.73], [-3.15, -11.89, 34.67], [1.58, -5.69, 34.62], [3.15, -6.06, 33.83], [4.73, -7.96, 33.76], [-3.15, -9.84, 33.72], [-3.16, -11.24, 32.46], [1.58, -5.02, 32.37], [3.15, -6.91, 32.28], [4.73, -7.28, 31.5], [-3.15, -9.17, 31.5], [-1.57, -11.04, 31.48], [1.58, -4.35, 30.1], [3.19, -6.22, 30.08], [1.58, -8.05, 29.85], [3.14, -8.6, 29.34], [-1.46, -10.33, 29.38], [-3.1, -12.05, 29.46]], "relaxed_positions_A": [[-2.1, -5.23, 6.93], [-0.0, -4.0, 7.08], [4.19, -9.84, 7.27], [-2.11, -7.57, 7.46], [-0.01, -6.46, 8.39], [0.0, -3.59, 9.6], [4.2, -10.48, 10.34], [-0.01, -0.07, 10.57], [-0.0, -5.88, 10.81], [-2.1, -4.67, 11.52], [4.2, -10.02, 12.85], [0.0, -0.73, 13.61], [0.0, -6.53, 13.81], [-2.1, -4.23, 14.01], [0.0, -3.04, 14.77], [0.0, -0.28, 16.1], [0.0, -7.2, 16.86], [-2.1, -4.9, 17.06], [0.0, -2.6, 17.26], [4.2, -9.52, 18.03], [0.0, -6.76, 19.36], [-2.1, -5.57, 20.12], [0.0, -3.27, 20.32], [4.2, -9.07, 20.52], [-2.1, -7.88, 21.28], [-2.1, -5.13, 22.61], [0.0, -3.97, 23.35], [4.2, -9.72, 23.57], [-2.08, -7.45, 23.76], [0.0, -6.24, 24.49], [0.0, -3.35, 25.77], [4.26, -10.25, 26.54], [-2.03, -7.99, 26.89], [0.0, -5.67, 27.13], [-2.1, -4.45, 27.53], [2.1, -5.23, 6.93], [-2.11, -12.11, 7.08], [-4.21, -9.84, 7.27], [2.09, -7.57, 7.46], [4.2, -6.46, 8.39], [-2.1, -11.7, 9.6], [-4.2, -10.48, 10.34], [-2.11, -8.18, 10.57], [4.2, -5.88, 10.81], [2.1, -4.67, 11.52], [-4.2, -10.02, 12.85], [-2.1, -8.84, 13.61], [4.2, -6.53, 13.81], [2.1, -4.23, 14.01], [-2.1, -11.15, 14.77], [-2.1, -8.39, 16.1], [4.2, -7.2, 16.86], [2.1, -4.9, 17.06], [-2.1, -10.7, 17.26], [-4.2, -9.52, 18.03], [4.2, -6.76, 19.36], [2.1, -5.57, 20.12], [-2.1, -11.38, 20.32], [-4.2, -9.07, 20.52], [2.1, -7.88, 21.28], [2.1, -5.13, 22.61], [-2.1, -12.04, 23.38], [-4.2, -9.72, 23.57], [2.08, -7.45, 23.76], [4.15, -6.25, 24.46], [-2.15, -11.56, 25.88], [-4.26, -10.25, 26.54], [2.03, -7.99, 26.89], [4.11, -5.77, 26.96], [2.1, -4.44, 27.53], [-0.0, -13.34, 6.93], [2.1, -12.11, 7.08], [-0.01, -9.84, 7.27], [-0.01, -15.68, 7.46], [-4.21, -6.46, 8.39], [2.1, -11.7, 9.6], [-0.0, -10.48, 10.34], [2.1, -8.18, 10.57], [-4.21, -5.88, 10.81], [0.0, -12.78, 11.52], [0.0, -10.02, 12.85], [2.1, -8.84, 13.61], [-4.2, -6.53, 13.81], [0.0, -12.34, 14.01], [2.1, -11.15, 14.77], [2.1, -8.39, 16.1], [-4.2, -7.2, 16.86], [0.0, -13.01, 17.06], [2.1, -10.7, 17.26], [0.0, -9.52, 18.03], [-4.2, -6.76, 19.36], [0.0, -13.68, 20.12], [2.1, -11.38, 20.32], [0.0, -9.07, 20.52], [0.0, -15.99, 21.28], [0.0, -13.23, 22.61], [2.1, -12.04, 23.38], [0.0, -9.76, 23.62], [-0.0, -15.51, 23.75], [-4.15, -6.25, 24.46], [2.15, -11.56, 25.88], [0.0, -10.41, 26.76], [0.0, -16.07, 26.79], [-4.11, -5.77, 26.95], [0.0, -12.91, 27.52], [-4.73, -7.81, 39.03], [3.15, -9.57, 39.12], [1.58, -11.28, 39.17], [3.15, -11.84, 38.67], [-1.57, -5.48, 38.31], [-3.15, -7.33, 38.42], [-3.15, -8.79, 37.03], [1.58, -10.67, 36.96], [-3.15, -4.45, 36.96], [-1.57, -4.81, 36.17], [-3.15, -6.71, 36.08], [-1.57, -8.6, 36.01], [1.58, -10.0, 34.75], [3.15, -11.88, 34.69], [1.58, -13.8, 34.64], [-3.15, -6.05, 33.84], [-1.57, -7.94, 33.78], [3.16, -9.85, 33.75], [3.16, -11.23, 32.48], [1.6, -13.13, 32.41], [-3.15, -6.92, 32.31], [-1.57, -7.25, 31.5], [3.17, -9.17, 31.52], [-1.58, -2.93, 31.46], [1.59, -12.47, 30.17], [-3.17, -6.23, 30.11], [-4.73, -8.07, 29.87], [-3.13, -8.59, 29.36], [-1.65, -2.22, 29.25], [3.13, -12.04, 29.49], [4.73, -7.81, 39.03], [0.0, -9.57, 39.12], [-1.57, -11.28, 39.17], [0.0, -11.84, 38.67], [1.58, -13.59, 38.31], [0.0, -15.44, 38.42], [0.0, -0.68, 37.03], [-1.57, -10.67, 36.96], [0.0, -12.56, 36.96], [1.58, -12.92, 36.17], [0.01, -14.82, 36.08], [-4.72, -8.6, 36.01], [-1.57, -10.0, 34.75], [0.0, -11.88, 34.69], [-1.57, -13.8, 34.64], [0.0, -14.17, 33.85], [-4.72, -7.95, 33.78], [0.0, -9.84, 33.76], [0.0, -11.21, 32.49], [-1.59, -13.13, 32.41], [0.0, -15.04, 32.33], [-4.73, -7.29, 31.51], [0.0, -9.16, 31.54], [1.58, -11.03, 31.49], [-1.58, -12.47, 30.17], [0.0, -14.32, 30.17], [4.74, -8.07, 29.87], [0.0, -0.49, 29.36], [1.52, -10.33, 29.4], [0.0, -12.15, 29.52], [-1.57, -7.81, 39.03], [0.0, -1.46, 39.12], [-1.57, -3.17, 39.17], [0.0, -3.73, 38.67], [1.58, -5.48, 38.31], [0.0, -7.33, 38.42], [0.0, -8.79, 37.03], [-1.57, -2.56, 36.96], [0.0, -4.45, 36.96], [1.58, -4.81, 36.17], [0.01, -6.71, 36.08], [1.58, -8.6, 36.01], [4.73, -10.0, 34.75], [0.0, -3.78, 34.69], [-1.57, -5.69, 34.64], [0.0, -6.05, 33.84], [1.58, -7.94, 33.78], [0.0, -1.74, 33.74], [0.0, -3.14, 32.46], [-1.58, -5.02, 32.37], [0.0, -6.91, 32.32], [1.58, -7.25, 31.5], [0.0, -1.08, 31.49], [1.58, -2.93, 31.46], [-1.57, -4.36, 30.12], [0.0, -6.22, 30.07], [-1.57, -8.05, 29.87], [0.0, -8.58, 29.36], [1.66, -2.22, 29.25], [0.0, -3.94, 29.41], [1.58, -7.81, 39.03], [-3.15, -9.57, 39.12], [1.58, -3.17, 39.17], [-3.15, -11.84, 38.67], [-1.57, -13.59, 38.31], [3.15, -7.33, 38.42], [3.15, -8.79, 37.03], [1.58, -2.56, 36.96], [3.15, -4.45, 36.96], [-1.57, -12.92, 36.17], [3.16, -6.71, 36.08], [4.73, -8.6, 36.01], [-4.72, -10.0, 34.75], [-3.15, -11.88, 34.69], [1.58, -5.69, 34.64], [3.15, -6.05, 33.84], [4.73, -7.95, 33.78], [-3.15, -9.85, 33.75], [-3.16, -11.23, 32.47], [1.59, -5.02, 32.37], [3.16, -6.92, 32.31], [4.73, -7.29, 31.51], [-3.16, -9.17, 31.52], [-1.57, -11.03, 31.49], [1.58, -4.36, 30.12], [3.18, -6.23, 30.11], [1.58, -8.05, 29.87], [3.14, -8.59, 29.36], [-1.51, -10.33, 29.4], [-3.12, -12.04, 29.49]], "largest_force_eV_per_A": 0.056}, "run_times": ["structure search with the learned potential PET-MAD and D3 (225 atoms): 366 s on 16 vCPUs (AMD EPYC).", "r²SCAN+rVV10 potentials and edges of a bulk crystal in our DFT code (5 atoms): 5 s on 16 vCPUs (AMD EPYC).", "HSE06 band edges of a bulk crystal in our DFT code (5 atoms): 7 s on 16 vCPUs (AMD EPYC).", "r²SCAN+rVV10 relaxation of a slab in our DFT code, 3 runs (105 to 225 atoms): 126 to 846 s each on 16 vCPUs (AMD EPYC, Intel Xeon).", "r²SCAN+rVV10 single point of a slab in our DFT code (225 atoms): 973 s on 60 vCPUs (Intel Xeon).", "r²SCAN+rVV10 single point of a slab in our DFT code, 2 runs (105 to 120 atoms): 83 to 203 s each on 16 vCPUs (AMD EPYC)."]}